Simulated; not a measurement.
{"formula": "MnAlCr4S8", "space_group": "F-43m", "property": "magnetic ground state among collinear orders", "method": {"name": "r²SCAN", "program": "dft", "known_error": "On metals of V to Ni other than oxides and halides in our tests, it told rightly whether a magnet has a net moment or is an antiferromagnet in 82 of 96, made strong magnets' net moments 14% too large on average, and gave moments to 13 of 22 that have no magnetic order. Its competing phases and elements may have used one too. Put on one zero, their energies agreed within 0.13 meV per atom in nine of ten, but about one magnetic run in fifty ended in another state."}, "notes": ["The moments are spins alone, and a site's is that within a sphere whose radius is about 0.4 of its atom's shortest bond.", "A label such as S1 counts that element's sites, in the structure's order.", "The polarisation is averaged over about 0.1 eV.", "Moments that are too large can reverse the polarisation's sign, as they do in iron.", "In our tests r²SCAN made most magnetic metals' net moments too large, a few by over half. A weak moment can be several times too large, and even a large one may not be real.", "Without a U, r²SCAN can turn an insulating sulfide or selenide with moments into a metal, as r²SCAN did GaV₄S₈ in our tests, though most such metals had no gap in HSE06 either."], "caution": "Some of these results are doubtful; see the notes after them.", "structure": {"cell": {"a": 10.049}, "sites": [["Mn", "4a", 0, 0, 0], ["Al", "4c", 0.25, 0.25, 0.25], ["Cr", "16e", 0.6279, 0.6279, 0.6279], ["S", "16e", 0.3822, 0.3822, 0.3822], ["S", "16e", 0.8648, 0.8648, 0.8648]], "relaxed_in": "r²SCAN", "starting_structure": "a guess, made by putting other elements into another crystal's structure, and relaxing or resizing it with learned potentials"}, "values": {"magnetic_order": "ferrimagnetic", "kind_of_order_is_decided_in_this_method": true, "net_moment_μB_per_formula_unit": 7.91, "magnetisation_T": 0.36, "site_moments_μB": {"Mn": -3.99, "Cr": 2.85, "S1": -0.05, "S2": -0.08}, "spin_polarisation_at_fermi_level_percent": 90, "list_of_orders": [{"order": "the ground state's order (spins opposed in none of the Cr–Cr pairs at 3.53 Å, none at 3.60 Å and all of the Cr–Mn pairs at 4.18 Å)", "energy_meV_per_magnetic_atom": -11.8}, {"order": "parallel spins", "energy_meV_per_magnetic_atom": 0}, {"order": "spins opposed in half of the Cr–Cr pairs at 3.53 Å, half at 3.60 Å and 3/4 of the Cr–Mn pairs at 4.18 Å", "energy_meV_per_magnetic_atom": 3.1}]}, "ground_state": {"method": "r²SCAN", "program": "dft", "energy_above_hull_meV_per_atom": 18}, "notes_on_the_results": {"notes": ["By their coarse meshes of k-points, the list's energies can be several meV off.", "Spins are parallel out to 3.63 Å, and opposed in all of the Cr–Mn pairs at 4.16 Å.", "This is the lowest state found from ten collinear starts. The list's distances and energies, per Mn or Cr atom, are from rougher runs with fewer k-points, on the structure relaxed from parallel spins. With the two compared states relaxed and with the full k-points, this state lies 18.9 meV per Mn or Cr atom below parallel spins. The list leaves out further states, from +8.1 up.", "The ground state's Fermi level lies about 0.4 eV above a gap of about 1.1 eV, with 1 electron between them for every 14 atoms."]}}